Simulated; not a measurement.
{"formula": "AgInGeTe4", "space_group": "I-4", "property": "infrared spectrum", "method": {"name": "r²SCAN+rVV10, from the harmonic vibrations at Γ and the Born charges, with the response to a field in r²SCAN", "program": "dft", "known_error": "In our tests of r²SCAN on 200 measured infrared and Raman lines of 41 crystals, half of the frequencies were within 1.6% and nine in ten within 7%, soft ones worst, but no intensity was compared with a measurement."}, "notes": ["By symmetry, the optical modes are 3A, seen in Raman spectra alone; and 5B + 5E, seen in both Raman and infrared spectra.", "Only a few kinds of bond are examined in naming a mode's motion, so it may also stretch others.", "The lines are at their harmonic, transverse frequencies. Stability away from Γ wasn't calculated. Intensities are areas, averaged over directions and for a mole of the formula as it's written. A relative one has the largest as 100, and is null where symmetry forbids the line. Brackets give the direction of the field that is absorbed. Only the main shares of the kinetic energy are given.", "The values leave out spin–orbit coupling.", "The remaining notes are on the crystal's structure and ground state.", "r²SCAN+rVV10 puts Cu's and Ag's filled d levels too high, so such a compound's gap is typically 0.6 to 1.1 eV too narrow, and can close.", "With spin–orbit coupling a gap in r²SCAN+rVV10 is usually too narrow, so it needn't be nearer the real one than the gap without."], "caution": "Some of these results are doubtful; see the notes after them.", "values": {"infrared_active_lines": 10, "strongest_line_cm-1": 170, "its_intensity_km_per_mol": 208, "total_intensity_km_per_mol": 743, "highest_polar_longitudinal_frequency_cm-1": 234, "lines": [{"frequency_cm-1": 42, "symmetry": "E (⊥ c)", "relative_intensity": 2, "raman_active": true, "kinetic_energy": "Te 51%, Ag 33%, In 15%"}, {"frequency_cm-1": 60, "symmetry": "B (∥ c)", "relative_intensity": 4, "raman_active": true, "kinetic_energy": "Ag 48%, Te 32%"}, {"frequency_cm-1": 70, "symmetry": "E (⊥ c)", "relative_intensity": 0, "raman_active": true, "kinetic_energy": "Te 66%, Ge 18%"}, {"frequency_cm-1": 82, "symmetry": "B (∥ c)", "relative_intensity": 8, "raman_active": true, "kinetic_energy": "Te 56%, In 35%"}, {"frequency_cm-1": 99, "symmetry": "A", "relative_intensity": null, "raman_active": true, "kinetic_energy": "Te 100%"}, {"frequency_cm-1": 117, "symmetry": "E (⊥ c)", "relative_intensity": 34, "raman_active": true, "kinetic_energy": "Ag 49%, Te 48%"}, {"frequency_cm-1": 125, "symmetry": "A", "relative_intensity": null, "raman_active": true, "kinetic_energy": "Te 100%"}, {"frequency_cm-1": 126, "symmetry": "B (∥ c)", "relative_intensity": 21, "raman_active": true, "kinetic_energy": "Te 63%, Ag 33%"}, {"frequency_cm-1": 138, "symmetry": "A", "relative_intensity": null, "raman_active": true, "kinetic_energy": "Te 100%"}, {"frequency_cm-1": 151, "symmetry": "B (∥ c)", "relative_intensity": 50, "raman_active": true, "kinetic_energy": "Te 61%, In 39%"}, {"frequency_cm-1": 170, "symmetry": "E (⊥ c)", "relative_intensity": 100, "raman_active": true, "kinetic_energy": "In 56%, Te 44%"}, {"frequency_cm-1": 216, "symmetry": "E (⊥ c)", "relative_intensity": 90, "raman_active": true, "kinetic_energy": "Ge 72%, Te 27%", "motion": "stretches Ge–Te"}, {"frequency_cm-1": 229, "symmetry": "B (∥ c)", "relative_intensity": 49, "raman_active": true, "kinetic_energy": "Ge 74%, Te 25%", "motion": "stretches Ge–Te"}]}, "structure": {"cell": {"a": 6.145, "c": 11.901}, "sites": [["Ag", "2a", 0, 0, 0], ["In", "2c", 0, 0.5, 0.25], ["Ge", "2b", 0, 0, 0.5], ["Te", "8g", 0.2054, 0.2677, 0.6329]], "relaxed_in": "r²SCAN+rVV10", "starting_structure": "a guess, made by putting other elements into another crystal's structure, and relaxing or resizing it with learned potentials"}, "ground_state": {"method": "r²SCAN+rVV10", "program": "dft", "energy_above_hull_meV_per_atom": 0, "magnetic_order": "none"}, "notes_on_the_results": {"notes": ["The second strongest line, at 216 cm⁻¹, is 90% as strong as the strongest, so a small error could make them change places.", "The Born charges, as means over directions and each element's atoms, are 1.01 for Ag, 2.86 for In, 2.38 for Ge and −1.56 for Te. A line's dipole needn't follow from the mean Born charges, since their principal values run from −2.25 to −0.72 for Te."]}, "run_times": {"this_property": ["r²SCAN+rVV10 finite-difference Γ-point phonons with their ground state (7 atoms, 5×5×5 k-mesh): 58 s on 16 vCPUs (AMD EPYC).", "r²SCAN DFPT permittivity and Born charges with their ground state (7 atoms, 5×5×5 k-mesh, 7×7×7 k-mesh for the density and further k-points of its own for the field's response): 69 s on 16 vCPUs (AMD EPYC).", "Together these used 34 vCPU-minutes."]}}